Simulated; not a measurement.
{"property": "local vibrational modes of a defect", "host": "orthorhombic Si₂N₂O", "formula": "Si2N2O", "defect": "P on a site of Si", "symbol": "P_Si", "charge": "-1", "space_group_of_the_host": "Cmc2_1", "series": ["Local modes of an atom on a site of Si in orthorhombic Si₂N₂O", "Local modes of P_Si in orthorhombic Si₂N₂O, by charge", "Local modes of P_Si(-1) across hosts"], "method": "Every value is calculated by DFT, and not measured, in the plane-wave PAW program VASP 6.6.1, and is in the meta-GGA r²SCAN unless it's under another method's name. The cell has 80 sites, on the lattice of r²SCAN in our DFT code, with one mean-value k-point, a cutoff of 500 eV and the PAW files N_GW_new, O_GW_new, P_GW and Si. Its charge has a uniform background, and its forces no correction for that. Each run began with a rough one in PBEsol, from neutral atoms, whose mismatch in charge can set off a BRMIX warning there. The form and spin that it starts from were the lowest at this charge in HSE06, in a search of many sites, shapes and spins in our DFT code, on an earlier build, in which this charge is stable for some Fermi levels. That leaves out states whose carrier spreads into the host's bands. Such a search misses a lower form in about 4% of cases. r²SCAN relaxed that start, and moved the light atom (P#1) by ±0.02 Å along three axes. The other force constants began as the perfect supercell's in r²SCAN, with guessed springs for new bonds. Those that a local mode needs were then calculated, by further moves along it, until at least 95% of it lay along calculated moves. That analysis is by our own code. To compare methods, the screened hybrid HSE06 and the GGAs PBEsol and RPBE were each set to relax the defect in that cell, and to move it there along the highest of those modes, up to three (only the highest of a degenerate set), allowing for a small change in their shape. All keep that one lattice. Each method's own would change its values. There is no dispersion term, spin–orbit coupling, temperature or zero-point expansion of the lattice.", "lab_check": "For modes of heavier atoms, r²SCAN passed a check against 45 measured lines in semiconductors, with none in an oxide. It found no mode for one. Its harmonic values of the rest were 2.0% off on average and 9% at worst, and its changes between defects in one host were 8% off, with the right sign in 269 of the 270 that were over 3%. HSE06 was about 2% off, and PBEsol and RPBE 3 to 4% too low. Over both H and heavier atoms, 45 isotope shifts were 4.6% off. Most of the measured lines were read in abstracts, reviews and tables, and no mode in a gap of the host's bands was among them.", "known_error": "In 95 defects in oxides, nitrides and other crystals with wide gaps, a cell of about twice this size changed local modes by 0.5% on average and 2.6% at most, but for one that relaxed otherwise. A 2×2×2 k-mesh changed those of about 120 defects by 0.2% on average and 3% at most. Harder PAW files at 950 eV changed 115 defects' modes by 0.5% on average and 7% at most. Moving every atom changed three defects' by at most 0.2%. A mode near a band's edge can count as local in one cell and not in another, and one can be missed if it's weakly localised, above all in a gap, or if it lies mostly on a displaced neighbour. Under 1,000 cm⁻¹ HSE06's values, which come from its forces, are now and then rough. ", "definitions": "A local mode here lies outside the perfect crystal's phonon bands (over 1% above their top, or in a gap and 2.5% clear of them), and has at least 30% of its kinetic energy on the light atoms and their neighbours. The defect's other atoms may have modes of their own, which are given apart, and only where they were calculated and lie over 2% above the bands. The point group is that of the atoms within about 3 Å of the defect, to 0.05 Å. Modes that it makes degenerate are given as one, at their mean, since the cell's shape and its k-points can split them, and can lower the point group too. Wavenumbers are harmonic unless they're called anharmonic, and are for each element's commonest isotope. Whether a mode shows in infrared absorption or Raman scattering isn't calculated. A light atom's force constants and own wavenumbers are with every other atom held, along its three principal axes, and aren't lines of a spectrum. Its quartiles are those of the wavenumbers among which its kinetic energy along that axis is shared once all atoms move. Inside the host's bands these are rough, since they rest mostly on the perfect crystal's force constants, and are no sharp lines. A small v is a vacancy.", "structure_in_r²SCAN": {"shape": "One P lies between the sites, with 1 O at 1.61 Å and 2 N at 1.77 to 1.78 Å. A 4-fold site of Si is empty, 1.20 Å from the P.", "point_group": "C1", "atoms_Å": {"P#1": "0.000 0.000 0.000", "O#2": "0.997 -0.987 0.780", "N#3": "-1.337 0.353 1.098", "N#4": "-0.815 -0.954 -1.259", "Si#5": "-1.900 1.850 0.415"}, "largest_force_left_eV/Å": 0.005}, "electrons_in_r²SCAN": {"net_spin_μB": 0, "least_gap_within_one_spin_at_the_k_point_eV": 4.79, "energies_of_other_net_spins_above_it_unrelaxed_eV": {"2 μB": 4.23}}, "top_of_the_host's_phonon_bands_in_r²SCAN": "1209 cm⁻¹, from the force constants of a perfect cell of 160 sites. Those lack the long-range field of the longest longitudinal optical waves, which may lie higher, or in a gap. Without that field a gap among the optical bands can also close, and a mode in it then isn't listed.", "local_modes": [{"r²SCAN_wavenumber_cm⁻¹": 824, "degeneracy": 1, "lies": "in the gap between the host's phonon bands, from 768 to 890 cm⁻¹", "motion": "It's mostly a motion of other atoms, with under a tenth of its kinetic energy on P#1.", "shares_of_its_kinetic_energy": {"N#3": 0.3, "N#4": 0.15, "Si#5": 0.1, "P#1": 0.08, "O#2": 0.08}, "moves_for_a_longest_of_1": {"P#1": "0.27 -0.15 0.17", "O#2": "-0.30 0.29 -0.24", "N#3": "-0.62 0.76 0.22", "N#4": "-0.38 -0.15 -0.59", "Si#5": "0.23 -0.32 0.07"}, "changes_of_bonds_with_those_moves": {"P#1–O#2": -0.82, "P#1–N#3": 0.88, "P#1–N#4": 0.83}, "by_method_cm⁻¹": {"r²SCAN": 824, "HSE06": 837, "PBEsol": 812, "RPBE": 803}, "methods'_range_as_%_of_their_mean": 4.2}], "light_atoms_in_r²SCAN": [{"atom": "P#1", "neighbours_Å": {"O#2": 1.605, "N#3": 1.766, "N#4": 1.778}, "principal_axes": [{"axis": "-0.67 0.61 -0.43", "force_constant_eV/Å²": 40.3, "own_wavenumber_cm⁻¹": 595, "quartiles_cm⁻¹": [260, 430, 780]}, {"axis": "0.72 0.68 -0.15", "force_constant_eV/Å²": 20.8, "own_wavenumber_cm⁻¹": 428, "quartiles_cm⁻¹": [250, 330, 530]}, {"axis": "-0.20 0.41 0.89", "force_constant_eV/Å²": 19.4, "own_wavenumber_cm⁻¹": 413, "quartiles_cm⁻¹": [210, 350, 430]}]}], "bonds_by_method_Å": {"P#1–O#2": {"r²SCAN": 1.605, "HSE06": 1.603, "PBEsol": 1.618, "RPBE": 1.625}}, "host_crystal": {"primitive_cell_Å": ["0.0000 0.0000 4.8559", "4.4423 2.7505 0.0000", "-4.4423 2.7505 0.0000"], "supercell_matrices": {"80 sites": [[0, 2, 0], [1, -1, -2], [-2, 1, 0]]}}, "run_times": ["r²SCAN relaxation, force constants and local modes, in VASP, in the small cell (80 atoms): 2,673 s on 16 vCPUs (AMD EPYC).", "HSE06 relaxation and displacements, in VASP, in the small cell (80 atoms): 1,310 s on 32 vCPUs (AMD EPYC).", "PBEsol relaxation and displacements, in VASP, in the small cell (80 atoms): 282 s on 16 vCPUs (AMD EPYC).", "RPBE relaxation and displacements, in VASP, in the small cell (80 atoms): 348 s on 16 vCPUs (AMD EPYC).", "r²SCAN single point at another spin, in VASP, in the small cell (80 atoms): 128 s on 16 vCPUs (AMD EPYC)."]}